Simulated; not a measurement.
{"series": "The cleavage of fcc crystals on (1 1 1), with Nb on their sites, 1 in 4 cells", "what_changes": "the crystal", "about": "These values are gathered from the members' own records, and the series may have further members that aren't given here. A pair of members is compared in the methods that have both. The methods disagree on it if two put it in opposite orders, each by more than any stated margin, and it's otherwise too close to tell if one is within that margin. Signs are counted likewise. A percentage is null where the mean size is within the margin. Agreement between methods doesn't show that they're right.", "quantities": [{"quantity": "the change in the relaxed work of separation, in eV for each guest", "methods_and_checks": ["The work of separation is the energy to part the crystal at a cut, per unit area, and so is the sum of the two new faces' energies. The rigid one moves the two sides apart with no atom relaxed, and the traction is its slope with the opening. The relaxed work's change for each guest is the guest's energy on the new face less that in the crystal, which is the segregation energy in Rice and Wang's theory of embrittlement. A negative one weakens the crystal. The number of guests is fixed, as in a fast fracture, and every cell is neutral. r²SCAN relaxed a member in VASP 6.6.1 (a patched build), and any other functional is a single point on its structures, strained to its own lattice but for HSE06 and r²SCAN+rVV10. On the cases calculated so far, the main method missed its check against published measurements, most of them taken from abstracts or at second hand: against solutes' measured enthalpies of segregation to elements' surfaces, the sign was right in 63 of 69. The size was off by 85% (0.33 eV) at the median of 30, and typically 1.7 times the measured one, and the order was right in 87% of the pairs whose measurements differ by over 30%."], "members": [{"member": "Al", "r2SCAN": 0.3, "PBEsol": 0.45, "RPBE": 0.37, "r2SCAN+rVV10": 0.34}, {"member": "Cu", "note": "From either of two starts, a single point for PBEsol's value kept under half the moments of the state that it repeats, so it may be another magnetic state's.", "r2SCAN": -0.15, "PBEsol": -0.05, "RPBE": 0.2, "r2SCAN+rVV10": -0.16}, {"member": "Rh", "note": "From either of two starts, a single point for PBEsol's value kept under half the moments of the state that it repeats, so it may be another magnetic state's. From either of two starts, a single point for RPBE's value kept under half the moments of the state that it repeats, so it may be another magnetic state's. r²SCAN gave the host's atoms at the faces moments of up to 0.49 μB, though the crystal isn't a magnet. It tends to overstate metals' magnetism.", "r2SCAN": 0.35, "PBEsol": 0.28, "RPBE": 0.41, "r2SCAN+rVV10": 0.31}, {"member": "Ir", "r2SCAN": 0.23, "PBEsol": 0.22, "RPBE": 0.3, "r2SCAN+rVV10": 0.18}], "agreement": {"margin": 0.03, "all methods": {"on_each_member's_sign": {"agree": 3, "disagree": 1}, "on_each_pair's_order": {"agree": 5, "disagree": 1}}, "PBEsol against r2SCAN": {"on_each_member's_sign": {"agree": 4, "disagree": 0}, "on_each_pair's_order": {"agree": 5, "disagree": 1}, "mean_difference": 0.0425, "mean_absolute_difference_as_percent_of_the_mean_size": 32.0, "mean_absolute_difference_in_changes_between_members_as_percent_of_their_mean_size": 49.0}, "RPBE against r2SCAN": {"on_each_member's_sign": {"agree": 3, "disagree": 1}, "on_each_pair's_order": {"agree": 6, "disagree": 0}, "mean_difference": 0.137, "mean_absolute_difference_as_percent_of_the_mean_size": 53.4, "mean_absolute_difference_in_changes_between_members_as_percent_of_their_mean_size": 55.4}, "r2SCAN+rVV10 against r2SCAN": {"on_each_member's_sign": {"agree": 4, "disagree": 0}, "on_each_pair's_order": {"agree": 5, "disagree": 0, "too_close_to_tell": 1}, "mean_difference": -0.015, "mean_absolute_difference_as_percent_of_the_mean_size": 13.6, "mean_absolute_difference_in_changes_between_members_as_percent_of_their_mean_size": 19.1}}}, {"quantity": "the change in the peak of the rigid traction, in per cent", "methods_and_checks": ["The work of separation is the energy to part the crystal at a cut, per unit area, and so is the sum of the two new faces' energies. The rigid one moves the two sides apart with no atom relaxed, and the traction is its slope with the opening. The relaxed work's change for each guest is the guest's energy on the new face less that in the crystal, which is the segregation energy in Rice and Wang's theory of embrittlement. A negative one weakens the crystal. The number of guests is fixed, as in a fast fracture, and every cell is neutral. r²SCAN relaxed a member in VASP 6.6.1 (a patched build), and any other functional is a single point on its structures, strained to its own lattice but for HSE06 and r²SCAN+rVV10. On the cases calculated so far, the main method missed its check against published measurements, most of them taken from abstracts or at second hand: against solutes' measured enthalpies of segregation to elements' surfaces, the sign was right in 63 of 69. The size was off by 85% (0.33 eV) at the median of 30, and typically 1.7 times the measured one, and the order was right in 87% of the pairs whose measurements differ by over 30%."], "members": [{"member": "Al", "r2SCAN": 13.0, "PBEsol": 22.9, "RPBE": 20.4, "r2SCAN+rVV10": 13.5}, {"member": "Cu", "note": "From either of two starts, a single point for PBEsol's value kept under half the moments of the state that it repeats, so it may be another magnetic state's.", "r2SCAN": -1.1, "PBEsol": -0.2, "RPBE": 4.5, "r2SCAN+rVV10": -1.0}, {"member": "Rh", "note": "From either of two starts, a single point for PBEsol's value kept under half the moments of the state that it repeats, so it may be another magnetic state's. From either of two starts, a single point for RPBE's value kept under half the moments of the state that it repeats, so it may be another magnetic state's. r²SCAN gave the host's atoms at the faces moments of up to 0.49 μB, though the crystal isn't a magnet. It tends to overstate metals' magnetism.", "r2SCAN": 2.0, "PBEsol": 0.2, "RPBE": 2.8, "r2SCAN+rVV10": 1.6}, {"member": "Ir", "r2SCAN": 0.7, "PBEsol": 0.2, "RPBE": 1.2, "r2SCAN+rVV10": 0.4}], "agreement": {"margin": 1.0, "all methods": {"on_each_member's_sign": {"agree": 1, "disagree": 1, "too_close_to_tell": 2}, "on_each_pair's_order": {"agree": 3, "disagree": 2, "too_close_to_tell": 1}}, "PBEsol against r2SCAN": {"on_each_member's_sign": {"agree": 1, "disagree": 0, "too_close_to_tell": 3}, "on_each_pair's_order": {"agree": 3, "disagree": 0, "too_close_to_tell": 3}, "mean_difference": 2.12, "mean_absolute_difference_as_percent_of_the_mean_size": 78.0, "mean_absolute_difference_in_changes_between_members_as_percent_of_their_mean_size": 83.7}, "RPBE against r2SCAN": {"on_each_member's_sign": {"agree": 2, "disagree": 1, "too_close_to_tell": 1}, "on_each_pair's_order": {"agree": 4, "disagree": 2}, "mean_difference": 3.57, "mean_absolute_difference_as_percent_of_the_mean_size": 85.1, "mean_absolute_difference_in_changes_between_members_as_percent_of_their_mean_size": 58.5}, "r2SCAN+rVV10 against r2SCAN": {"on_each_member's_sign": {"agree": 2, "disagree": 0, "too_close_to_tell": 2}, "on_each_pair's_order": {"agree": 6, "disagree": 0}, "mean_difference": -0.025, "mean_absolute_difference_as_percent_of_the_mean_size": 7.7, "mean_absolute_difference_in_changes_between_members_as_percent_of_their_mean_size": 7.1}}}]}